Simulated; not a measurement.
{"formula": "V7Ru6B8", "space_group": "P6/m", "property": "plasma frequency and Fermi velocity", "method": {"name": "r²SCAN", "program": "The DFT code and BoltzTraP2 26.3.1", "known_error": "In our tests on 28 metals, its plasma frequencies missed the measured ones by 13% in the median and were mostly too high, most of all in the magnets Fe and FeSn, at 1.7 and 2.6 times the measured."}, "notes": ["BoltzTraP2 interpolated the bands from 782 irreducible k-points. The sums over the Fermi surface are at 300 K, without spin–orbit coupling. The plasma frequency is Drude's, unscreened. All electrons are taken to have one mean free path λ, which isn't calculated. Correlations that make electrons heavier are left out."], "values": {"plasma_frequency_eV": 2.41, "rms_fermi_velocity_1e5_m_per_s": 2.45, "resistivity_times_mean_free_path_1e-16_ohm_m2": 22.8, "lowest_plasma_frequency_eV": 1.54, "highest_plasma_frequency_eV": 3.57, "resistivity_times_mean_free_path_along_best_axis_1e-16_ohm_m2": 11.3, "resistivity_times_mean_free_path_along_worst_axis_1e-16_ohm_m2": 45.9}, "structure": {"cell": {"a": 9.162, "c": 2.942}, "sites": [["V", "1a", 0, 0, 0], ["V", "6j", 0.0884, 0.3562, 0], ["Ru", "6k", 0.1482, 0.6417, 0.5], ["B", "2c", "1/3", "2/3", 0], ["B", "6k", 0.0626, 0.8446, 0.5]], "relaxed_in": "r²SCAN", "starting_structure": "a guess, made by putting other elements into another crystal's structure, and relaxing or resizing it with learned potentials"}, "ground_state": {"method": "r²SCAN", "program": "dft", "energy_above_hull_meV_per_atom": 0, "magnetic_order": "none"}, "notes_on_the_results": {"notes": ["The plasma frequency is 1.54 eV in the ab plane and 3.57 along c, with a root mean square of 2.41. On their own k-mesh, these sums have 0.38 states per eV and atom at the Fermi level.", "The resistivity times λ is 45.9 × 10⁻¹⁶ Ω m² in the ab plane and 11.3 along c, with a harmonic mean of 22.8."]}, "run_times": {"this_property": ["r²SCAN single point with band energies, 7 runs (21 atoms, 325 k-points): from 11 s (bands at 45 k-points) to 37 s (bands at 782 k-points) on 16 vCPUs (AMD EPYC), summing to 2.8 min.", "BoltzTraP2, band interpolation and Boltzmann transport, 4 runs (21 atoms): from 3 s (11 bands, 108 irreducible k-points) to 6 s (11 bands, 782 irreducible k-points) on 4 vCPUs (Intel Xeon), summing to 18 s.", "Together these used 47 vCPU-minutes."]}}